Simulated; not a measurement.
{"material": "Fm-3m YSb(100) on F-43m AlSb(100)", "family": "metals on semiconductors and insulators", "design": {"substrate": "AlSb", "film": "YSb", "fit": 1}, "method": "One abrupt interface between two stoichiometric slabs in vacuum, at 0 K, with the film strained to the substrate. Indices are on the axes of each space group's standard setting. Each crystal was relaxed beforehand in r²SCAN+rVV10 in VASP. The learned potential PET-MAD ranked its faces and endings, and with D3 chose the arrangement, and but for magnetic metals and some other magnets set the film's thinning and inner displacements and each slab's far face, which DFT holds as they are. r²SCAN+rVV10 in our DFT code (PAW, 480 eV, dipole correction) relaxed up to 6 Å on each side of the interface, and the same atoms of each slab alone, for up to three pairs of endings. The values are those of the pair with the highest work of separation less the cost of its two cuts, which is the potential's less what the bare slabs gain in DFT. Band edges are those of the unstrained bulk crystals in HSE06, plus any spin–orbit shift from r²SCAN in VASP, lined up by the atoms' potentials in each slab's middle, and followed to the interface along any field there.", "check_against_measurements": {"summary": "The barriers were compared with published measurements on 249 pairs, whatever face was measured and with a pair's two barriers related by its measured gap, and were 0.45 eV off for electrons and 0.53 for holes (root mean square), with the largest misses on wide gaps. Their differences between two substrates under one metal beat predicting none, though for electrons only narrowly without the gaps of over 5 eV, but those between two metals on one substrate didn't: they were 0.44 eV off against 0.38, though 70% of those measured at 0.2 eV or more had the right sign. The works were compared with those of 62 pairs, mostly from liquid drops on ceramics or glass and then raised by 28% (the median by which the solid metals' calculated surface energies exceed their liquids' measured surface tensions), and were 0.76 J/m² too high on average, most of all on nitrides, SiC and diamond, and their differences were worse than predicting none (1.04 against 0.54 J/m²). The dipole is unchecked. Where two metals' barriers were calculated to differ by 0.65 eV or more, the measured difference was typically a third of that, so a ranking of metals is the calculation's, and may not hold in real contacts. The 25 electron barriers that were calculated at 0.6 eV or less, with 1.5 eV or more for holes, were 0.5 eV too low on average. About a fifth of the library was added after this comparison: most of its magnets, ordered alloys and semimetals, every crystal of over 24 atoms, and those with Pr, Nd or a noble gas. Eleven electron barriers with those metals, seven of them Cr's, were then 0.77 eV off, or 0.43 without Cr on BN, which was 2.2 eV too low. Three more were stopped unfinished.", "properties": {"electron barrier": {"bar": "missed, with an error in a change of substrate of 0.63 eV, against a bar of 0.40 and 1.31 for predicting no change", "least_change_taken_as_resolved": "0.65 eV"}, "hole barrier": {"bar": "missed, with an error in a change of substrate of 0.80 eV, against a bar of 0.40 and 1.71 for predicting no change", "least_change_taken_as_resolved": "0.8 eV"}}, "failed": {"a barrier's change between two metals on one substrate": "an error of 0.44 eV, against a bar of 0.40 and 0.38 for predicting no change", "work of separation": "an error in a change of 1.04 J/m², against a bar of 0.45 and 0.54 for predicting no change"}}, "known_limit": "Against measurements of liquid metals on crystals with a gap, this method's works of separation did worse than predicting no change. They are those of ideal, clean faces, and can be many times the measured ones, above all on diamond, SiC and nitrides. Our DFT code often warns that a k-mesh, which is shifted off Γ, lacks the crystal's symmetry. For 107 bulk crystals with that warning, the HSE06 gaps were within 0.1 eV of VASP's. Its effect on the slabs is untested.", "warnings": ["Nothing tests how far the two crystals would react in time, or whether this interface could be grown. Other faces, endings or oxygen contents can give very different values."], "caution": "Some of these results are doubtful; see the notes after them.", "substrate": {"formula": "AlSb", "space_group": "F-43m", "lattice_lengths_A": [6.165, 6.165, 6.165], "face": "(100)", "cells_in_the_ending": 2, "outer_planes_before_relaxing": "Al, Sb₂ at 1.5 Å", "on_the_relaxed_bare_face": "each element's outermost atom lies at a depth of 0.0 Å for Sb and 0.4 Å for Al", "hse06_gap_eV": 1.55, "r2scan_rvv10_gap_without_spin_orbit_coupling_eV": 1.45, "spin_orbit_coupling_included": true, "bare_ionisation_energy_eV": 5.19, "bare_electron_affinity_eV": 3.64}, "film": {"formula": "YSb", "space_group": "Fm-3m", "lattice_lengths_A": [6.192, 6.192, 6.192], "face": "(100)", "cells_in_the_ending": 1, "outer_planes_before_relaxing": "YSb, YSb at 3.1 Å", "on_the_relaxed_bare_face": "each element's outermost atom lies at a depth of 0.0 Å for Sb and 0.2 Å for Y", "note": "The lattice lengths are the unstrained crystal's, and the bare levels the strained film's.", "bare_work_function_eV": 4.08}, "fit": "2 cells of YSb(100) on 2 of AlSb(100), with [010] along [001], in 38.0 Å² and 48 atoms; the film is strained by −0.4% and −0.4% in the plane and +0.3% along its normal", "values": {"electron_barrier_eV": 1.47, "hole_barrier_eV": 0.08, "work_of_separation_J_per_m2": 1.18, "shortest_distance_across_A": 2.91, "interface_dipole_eV": -1.03}, "standard_errors": {}, "definitions": {"electron_barrier_eV": "The substrate's conduction edge less the Fermi level.", "hole_barrier_eV": "The Fermi level less the substrate's valence edge.", "work_of_separation_J_per_m2": "The energy to part the interface into two relaxed slabs, with the film still strained.", "shortest_distance_across_A": "The shortest distance between an atom of the substrate and one of the film.", "interface_dipole_eV": "How far joining raises the film's levels against the substrate's, from where a common vacuum level puts them."}, "search": ["the learned potential PET-MAD, with D3's dispersion, relaxed 32 placings of 2 pairs of endings, and has a work of separation of 1.18 J/m² for this one", "AlSb(100) is made neutral by a partly filled outer plane, and ends, before relaxing and in 2 cells of its face, in Al, Sb₂ at 1.5 Å", "YSb ends, before relaxing and in one cell of its face, in YSb, YSb at 3.1 Å"], "other_endings": ["in the same DFT with AlSb ending in Sb, Al₂ at 1.5 Å, which ranks 0.70 J/m² behind: electron barrier 1.21 eV, hole barrier 0.34 eV, dipole −1.23 eV and work of separation 0.79 J/m², with a bare ionisation energy of 5.65 eV for AlSb and Sb–Al nearest across (its joined cell's furthest atom, of Al, moved 1.08 Å; less sure, for a field in a slab, states deep in a bare slab's gap and the start of a reaction or of mixing)"], "bonding": "shortest distance across 2.91 Å (Sb–Al, the film's atom first); contacts within 1.17 times their covalent radii and 0.7 Å of both atoms' shortest: Sb–Al 5.3 per nm² at 2.91 Å, Y–Sb 5.3 per nm² at 3.14 Å, Y–Al 5.3 per nm² at 3.18 Å", "structure": {"cell_A": [[4.359, 4.359, 0.0], [-4.359, 4.359, 0.0], [0.0, 0.0, 48.0]], "symbols": "Al Sb Sb Al Al Sb Sb Al Al Sb Sb Al Al Sb Sb Al Al Sb Sb Al Al Sb Sb Al Al Sb Sb Al Al Sb Sb Al Y Sb Y Sb Y Sb Y Sb Y Sb Y Sb Y Sb Y Sb", "substrate_atoms": 32, "positions_from_the_learned_potential_A": [[0.01, 0.04, 7.7], [1.92, 4.37, 6.96], [-1.9, 4.37, 6.97], [-2.16, 6.55, 8.55], [-2.18, 2.19, 8.55], [0.01, 2.14, 10.14], [0.01, 6.58, 10.15], [-0.0, 0.0, 11.68], [-0.0, 4.36, 11.68], [2.18, 4.36, 13.22], [-2.18, 4.36, 13.22], [-2.18, 6.54, 14.76], [-2.18, 2.18, 14.76], [0.0, 2.18, 16.3], [0.0, 6.54, 16.3], [0.0, 0.0, 17.84], [-0.0, 4.36, 17.84], [2.18, 4.36, 19.39], [-2.18, 4.36, 19.39], [-2.18, 6.54, 20.93], [-2.18, 2.18, 20.93], [0.0, 2.18, 22.47], [0.0, 6.54, 22.47], [0.0, 0.0, 24.01], [-0.0, 4.36, 24.01], [2.17, 4.36, 25.54], [-2.17, 4.35, 25.54], [-2.18, 6.53, 27.09], [2.18, 6.53, 27.09], [-0.0, 1.9, 28.61], [-0.0, 6.81, 28.61], [0.01, 4.35, 29.55], [2.19, 4.35, 40.78], [0.01, 6.53, 41.04], [0.01, 6.52, 37.87], [2.19, 4.35, 37.79], [2.13, 4.35, 34.7], [0.01, 6.58, 34.79], [0.01, 6.65, 31.74], [2.07, 4.35, 31.55], [-2.17, 4.35, 40.78], [0.01, 2.17, 41.04], [0.01, 2.16, 37.87], [-2.17, 4.35, 37.79], [-2.11, 4.35, 34.71], [0.01, 2.12, 34.79], [0.01, 2.05, 31.74], [-2.06, 4.35, 31.56]], "relaxed_positions_A": [[0.01, 0.04, 7.7], [1.92, 4.37, 6.96], [-1.9, 4.37, 6.97], [-2.16, 6.55, 8.55], [-2.18, 2.19, 8.55], [0.01, 2.14, 10.14], [0.01, 6.58, 10.15], [0.0, 0.0, 11.68], [0.0, 4.36, 11.68], [2.18, 4.36, 13.22], [-2.18, 4.36, 13.22], [-2.18, 6.54, 14.76], [-2.18, 2.18, 14.76], [0.0, 2.18, 16.3], [0.0, 6.54, 16.3], [0.0, 0.0, 17.84], [0.0, 4.36, 17.84], [2.18, 4.36, 19.39], [-2.18, 4.36, 19.39], [-2.18, 6.54, 20.93], [-2.18, 2.18, 20.93], [0.0, 2.18, 22.47], [0.0, 6.54, 22.47], [0.0, 0.0, 24.01], [0.0, 4.36, 24.01], [2.17, 4.36, 25.54], [-2.17, 4.36, 25.54], [-2.18, 6.54, 27.09], [2.18, 6.54, 27.09], [0.0, 1.9, 28.62], [0.0, 6.81, 28.62], [0.0, 4.35, 29.54], [2.18, 4.36, 40.82], [0.0, 6.53, 41.07], [0.01, 6.53, 37.91], [2.18, 4.35, 37.83], [2.15, 4.35, 34.73], [0.01, 6.58, 34.81], [0.0, 6.63, 31.75], [2.08, 4.35, 31.57], [-2.18, 4.36, 40.82], [0.0, 2.17, 41.07], [0.01, 2.17, 37.91], [-2.17, 4.35, 37.83], [-2.14, 4.35, 34.73], [0.01, 2.13, 34.81], [0.0, 2.07, 31.75], [-2.07, 4.35, 31.57]], "largest_force_eV_per_A": 0.019}, "notes_on_the_results": {"warnings": ["The slab of AlSb carries a field, by which its levels are put 0.13 eV higher at the interface than in its middle. The values are less sure for that.", "Alone, the slab of AlSb has states deep in its gap, as a face that isn't fully reconstructed does. Its bare levels, the dipole and the work may therefore be far from a real surface's, and so may the line-up where the crystals hardly bond.", "YSb has few states at its Fermi level, which its faces, strain or doping can therefore move, and it's calculated without spin–orbit coupling.", "Alone, the slab of AlSb has rearranged, moving an atom of Al by 1.8 Å. Its bare levels are that slab's, and the work is measured against it."]}, "run_times": ["structure search with the learned potential PET-MAD and D3 (48 atoms): 96 s on 16 vCPUs (Intel Xeon).", "r²SCAN+rVV10 potentials and edges of a bulk crystal in our DFT code (2 atoms): 8 s on 16 vCPUs (AMD EPYC).", "HSE06 band edges of a bulk crystal in our DFT code (2 atoms): 15 s on 16 vCPUs (AMD EPYC).", "r²SCAN+rVV10 relaxation of a slab in our DFT code, 5 runs (16 to 48 atoms): 34 to 124 s each on 16 vCPUs (AMD EPYC, Intel Xeon).", "r²SCAN+rVV10 single point of a slab in our DFT code, 5 runs (16 to 48 atoms): 41 to 226 s each on 16 vCPUs (AMD EPYC, Intel Xeon)."]}